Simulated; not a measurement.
{"material": "P4/mbm Hf₃Si₂(110) on F-43m AlAs(110)", "family": "metals on semiconductors and insulators", "design": {"substrate": "AlAs", "film": "Hf3Si2", "fit": 1}, "method": "One abrupt interface between two stoichiometric slabs in vacuum, at 0 K, with the film strained to the substrate. Each crystal was relaxed beforehand in r²SCAN+rVV10 in VASP. The learned potential PET-MAD ranked its faces and endings, and with D3 chose the arrangement, and but for a ferromagnet set the film's thinning and inner displacements and each slab's far face, which DFT holds as they are. r²SCAN+rVV10 in our DFT code (PAW, 480 eV, dipole correction) relaxed up to 6 Å on each side of the interface, and the same atoms of each slab alone, for up to three pairs of endings. The values are those of the pair with the highest work of separation less what its two cuts cost in the potential. Band edges are those of the unstrained bulk crystals in HSE06, plus any spin–orbit shift from r²SCAN in VASP, lined up by the atoms' potentials in each slab's middle, and followed to the interface along any field there.", "check_against_measurements": {"summary": "The barriers were compared with published measurements on 249 pairs, whatever face was measured and with a pair's two barriers related by its measured gap, and were 0.45 eV off for electrons and 0.53 for holes (root mean square), with the largest misses on wide gaps. Their differences between two substrates under one metal beat predicting none, though for electrons only narrowly without the gaps of over 5 eV, but those between two metals on one substrate didn't: they were 0.44 eV off against 0.38, though 70% of those measured at 0.2 eV or more had the right sign. The works were compared with those of 62 pairs, mostly from liquid drops on ceramics or glass and then raised by 28% (the median by which the solid metals' calculated surface energies exceed their liquids' measured surface tensions), and were 0.76 J/m² too high on average, most of all on nitrides, SiC and diamond, and their differences were worse than predicting none (1.04 against 0.54 J/m²). The dipole is unchecked. Where two metals' barriers were calculated to differ by 0.65 eV or more, the measured difference was typically a third of that, so a ranking of metals is the calculation's, and may not hold in real contacts. The 25 electron barriers that were calculated at 0.6 eV or less, with 1.5 eV or more for holes, were 0.5 eV too low on average. About a fifth of the library was added after this comparison: most of its magnets, ordered alloys and semimetals, every crystal of over 24 atoms, and those with Pr, Nd or a noble gas. Eleven electron barriers with those metals, seven of them Cr's, were then 0.77 eV off, or 0.43 without Cr on BN, which was 2.2 eV too low. Three more were stopped unfinished.", "properties": {"electron barrier": {"bar": "missed, with an error in a change of substrate of 0.63 eV, against a bar of 0.40 and 1.31 for predicting no change", "least_change_taken_as_resolved": "0.65 eV"}, "hole barrier": {"bar": "missed, with an error in a change of substrate of 0.80 eV, against a bar of 0.40 and 1.71 for predicting no change", "least_change_taken_as_resolved": "0.8 eV"}}, "failed": {"a barrier's change between two metals on one substrate": "an error of 0.44 eV, against a bar of 0.40 and 0.38 for predicting no change", "work of separation": "an error in a change of 1.04 J/m², against a bar of 0.45 and 0.54 for predicting no change"}}, "known_limit": "Against measurements of liquid metals on crystals with a gap, this method's works of separation did worse than predicting no change. They are those of ideal, clean faces, and can be many times the measured ones, above all on diamond, SiC and nitrides. Where a line on other endings gives only their values, their warnings weren't printed. Such an ending may have a field, charge in its bands, next to no gap or rearranged atoms, as about half of those in a test of junctions did. Our DFT code often warns that a k-mesh, which is shifted off Γ, lacks the crystal's symmetry. For 107 bulk crystals with that warning, the HSE06 gaps were within 0.1 eV of VASP's. Its effect on the slabs is untested.", "warnings": ["Nothing tests whether the two crystals would react, or whether this interface could be grown. Other faces, endings or oxygen contents can give very different values."], "caution": "Some of these results are doubtful; see the notes after them.", "substrate": {"formula": "AlAs", "space_group": "F-43m", "lattice_lengths_A": [5.667, 5.667, 5.667], "face": "(110)", "cells_in_the_ending": 1, "outer_planes_before_relaxing": "AlAs, AlAs at 2.0 Å", "hse06_gap_eV": 1.98, "spin_orbit_coupling_included": true, "bare_ionisation_energy_eV": 5.74, "bare_electron_affinity_eV": 3.76}, "film": {"formula": "Hf3Si2", "space_group": "P4/mbm", "lattice_lengths_A": [6.986, 6.986, 3.644], "face": "(110)", "cells_in_the_ending": 1, "outer_planes_before_relaxing": "Hf, Hf₂ at 0.8 Å, Hf at 1.5 Å, Si at 2.0 Å", "bare_work_function_eV": 4.18}, "fit": "2 cells of Hf₃Si₂(110) on 3 of AlAs(110), with [001] along [1-1-2], in 68.1 Å² and 114 atoms; the film is strained by −0.7% and −4.8% in the plane and +2.2% along its normal", "values": {"electron_barrier_eV": 0.73, "hole_barrier_eV": 1.25, "work_of_separation_J_per_m2": 2.54, "shortest_distance_across_A": 2.57, "interface_dipole_eV": -0.31}, "standard_errors": {}, "definitions": {"electron_barrier_eV": "The substrate's conduction edge less the Fermi level.", "hole_barrier_eV": "The Fermi level less the substrate's valence edge.", "work_of_separation_J_per_m2": "The energy to part the interface into two relaxed slabs, with the film still strained.", "shortest_distance_across_A": "The shortest distance between an atom of the substrate and one of the film.", "interface_dipole_eV": "How far joining raises the film's levels against the substrate's, from where a common vacuum level puts them."}, "search": ["the learned potential PET-MAD, with D3's dispersion, relaxed 30 placings of 3 pairs of endings, and has a work of separation of 2.57 J/m² for this one", "AlAs ends, before relaxing and in one cell of its face, in AlAs, AlAs at 2.0 Å", "Hf₃Si₂ ends, before relaxing and in one cell of its face, in Hf, Hf₂ at 0.8 Å, Hf at 1.5 Å, Si at 2.0 Å"], "other_endings": ["in the same DFT with Hf₃Si₂ ending in Si, Hf at 0.5 Å, Hf₂ at 1.2 Å, Hf at 2.0 Å, which ranks 0.33 J/m² behind: electron barrier 0.84 eV, hole barrier 1.14 eV, dipole −0.19 eV and work of separation 2.30 J/m²", "in the same DFT with Hf₃Si₂ ending in Si, Hf₂Si₂ at 1.2 Å, Si at 2.4 Å, Hf at 2.9 Å, which ranks 1.66 J/m² behind: electron barrier 0.90 eV, hole barrier 1.08 eV, dipole −0.07 eV and work of separation 0.89 J/m²"], "bonding": "shortest distance across 2.57 Å (Hf–As, the film's atom first); contacts within 1.17 times their covalent radii and 0.7 Å of both atoms' shortest: Hf–As 13.2 per nm² at 2.57–3.01 Å, Hf–Al 14.7 per nm² at 2.73–3.05 Å", "structure": {"cell_A": [[4.007, 5.667, 0.0], [-8.015, 5.667, 0.0], [0.0, 0.0, 46.08]], "symbols": "Al As Al As Al As Al As Al As Al As Al As Al As Al As Al As Al As Al As Al As Al As Al As Al As Al As Al As Al As Al As Al As Al As Al As Al As Al As Al As Al As Si Hf Hf Si Si Si Hf Hf Hf Hf Si Hf Hf Si Si Si Hf Hf Hf Hf Si Hf Hf Si Si Si Hf Hf Hf Hf Si Hf Hf Si Si Si Hf Hf Hf Hf Si Hf Hf Si Si Si Hf Hf Hf Hf Si Hf Hf Si Si Si Hf Hf Hf Hf", "substrate_atoms": 54, "positions_from_the_learned_potential_A": [[-4.01, 5.24, 7.73], [-2.01, 9.75, 7.05], [-2.0, 8.52, 9.18], [-4.01, 7.09, 9.29], [-4.01, 5.65, 11.29], [-2.0, 9.89, 11.25], [-2.0, 8.5, 13.27], [-4.01, 7.08, 13.27], [-4.01, 5.67, 15.28], [-6.01, 4.25, 15.28], [-2.0, 8.5, 17.28], [-4.01, 7.08, 17.28], [-4.04, 5.71, 19.36], [-2.0, 9.91, 19.25], [-2.17, 8.37, 21.13], [-4.05, 6.87, 21.58], [-6.81, 6.73, 23.22], [-2.33, 9.96, 22.92], [-4.01, 10.91, 7.73], [2.0, 4.08, 7.05], [2.0, 2.85, 9.18], [-0.0, 1.43, 9.29], [-4.01, 11.32, 11.29], [2.0, 4.22, 11.25], [2.0, 2.83, 13.27], [0.0, 1.42, 13.27], [0.0, 0.0, 15.28], [2.0, 4.25, 15.28], [2.0, 2.83, 17.28], [0.0, 1.42, 17.28], [-7.97, 5.68, 19.26], [2.05, 4.28, 19.29], [-5.85, 8.57, 21.29], [-0.0, 1.6, 21.15], [-1.43, 1.07, 23.7], [2.17, 4.23, 23.43], [-0.0, 5.24, 7.73], [-2.01, 4.08, 7.05], [-2.0, 2.85, 9.18], [-0.0, 7.09, 9.29], [0.0, 5.65, 11.29], [-2.0, 4.22, 11.25], [-2.0, 2.83, 13.27], [-0.0, 7.08, 13.27], [-0.0, 5.67, 15.28], [-2.0, 4.25, 15.28], [-2.0, 2.83, 17.28], [0.0, 7.08, 17.28], [0.01, 5.64, 19.25], [-2.04, 4.3, 19.26], [-2.1, 2.86, 21.19], [-0.06, 7.03, 21.24], [0.05, 5.75, 23.35], [-2.05, 3.79, 23.45], [-3.61, 6.62, 39.03], [-1.2, 7.05, 37.89], [-4.01, 9.04, 37.9], [-0.57, 4.47, 37.83], [1.36, 3.11, 37.83], [-3.61, 6.62, 36.64], [1.4, 5.21, 36.11], [-5.61, 8.03, 35.34], [-1.61, 5.21, 35.34], [-2.61, 8.04, 34.6], [0.4, 3.79, 34.06], [2.79, 4.22, 32.84], [0.02, 6.19, 32.84], [-4.59, 7.31, 32.85], [-2.62, 5.93, 32.84], [0.4, 3.79, 31.6], [-2.61, 8.04, 31.09], [-1.6, 5.2, 30.32], [-5.61, 8.04, 30.32], [1.41, 5.2, 29.56], [-3.62, 6.62, 29.07], [-1.23, 7.08, 27.85], [-3.97, 9.02, 27.81], [-0.57, 4.48, 27.85], [1.39, 3.1, 27.8], [-3.64, 6.61, 26.62], [1.36, 5.21, 26.03], [-5.59, 8.04, 25.36], [-1.59, 5.28, 25.49], [-2.6, 7.96, 24.62], [-1.6, 9.46, 39.03], [-3.2, 4.21, 37.89], [-6.02, 6.2, 37.9], [1.44, 7.3, 37.83], [3.36, 5.94, 37.83], [-1.61, 9.46, 36.64], [-0.61, 2.37, 36.11], [-3.61, 10.87, 35.34], [0.39, 8.04, 35.34], [-4.61, 5.21, 34.6], [2.4, 6.62, 34.06], [0.78, 1.39, 32.84], [-1.99, 3.36, 32.84], [-2.59, 10.15, 32.85], [-0.62, 8.77, 32.84], [2.4, 6.62, 31.6], [-4.61, 5.21, 31.09], [0.4, 8.04, 30.32], [-3.61, 10.88, 30.32], [-0.59, 2.36, 29.55], [-1.6, 9.47, 29.05], [-3.22, 4.22, 27.84], [-6.01, 6.18, 27.83], [1.42, 7.31, 27.79], [3.37, 5.91, 27.77], [-1.56, 9.49, 26.53], [-0.6, 2.36, 26.08], [-3.67, 10.76, 25.26], [0.39, 7.99, 25.27], [-4.47, 5.26, 24.47]], "relaxed_positions_A": [[-4.01, 5.24, 7.73], [-2.01, 9.75, 7.05], [-2.0, 8.52, 9.18], [-4.01, 7.09, 9.29], [-4.01, 5.65, 11.29], [-2.0, 9.89, 11.25], [-2.0, 8.5, 13.27], [-4.01, 7.08, 13.27], [-4.01, 5.67, 15.28], [-6.01, 4.25, 15.28], [-2.0, 8.5, 17.28], [-4.01, 7.08, 17.28], [-4.02, 5.73, 19.37], [-2.0, 9.93, 19.24], [-2.18, 8.38, 21.12], [-4.06, 6.88, 21.56], [-6.79, 6.76, 23.28], [-2.38, 9.99, 22.91], [-4.01, 10.91, 7.73], [2.0, 4.08, 7.05], [2.0, 2.85, 9.18], [-0.0, 1.43, 9.29], [-4.01, 11.32, 11.29], [2.0, 4.22, 11.25], [2.0, 2.83, 13.27], [0.0, 1.42, 13.27], [0.0, 0.0, 15.28], [2.0, 4.25, 15.28], [2.0, 2.83, 17.28], [0.0, 1.42, 17.28], [-7.98, 5.69, 19.29], [2.04, 4.29, 19.28], [-5.84, 8.59, 21.29], [-0.02, 1.6, 21.2], [-1.42, 1.03, 23.7], [2.18, 4.21, 23.43], [-0.0, 5.24, 7.73], [-2.01, 4.08, 7.05], [-2.0, 2.85, 9.18], [-0.0, 7.09, 9.29], [0.0, 5.65, 11.29], [-2.0, 4.22, 11.25], [-2.0, 2.83, 13.27], [0.0, 7.08, 13.27], [0.0, 5.67, 15.28], [-2.0, 4.25, 15.28], [-2.0, 2.83, 17.28], [0.0, 7.08, 17.28], [0.0, 5.65, 19.27], [-2.04, 4.3, 19.25], [-2.11, 2.88, 21.22], [-0.08, 7.06, 21.26], [0.01, 5.7, 23.35], [-2.07, 3.8, 23.48], [-3.6, 6.6, 39.09], [-1.19, 7.02, 37.95], [-4.0, 9.01, 37.96], [-0.56, 4.44, 37.89], [1.37, 3.08, 37.89], [-3.6, 6.6, 36.7], [1.41, 5.18, 36.17], [-5.6, 8.01, 35.4], [-1.6, 5.18, 35.4], [-2.6, 8.01, 34.66], [0.41, 3.76, 34.12], [2.8, 4.19, 32.9], [0.02, 6.16, 32.9], [-4.58, 7.29, 32.9], [-2.62, 5.91, 32.9], [0.41, 3.76, 31.66], [-2.6, 8.01, 31.15], [-1.6, 5.18, 30.38], [-5.6, 8.01, 30.38], [1.42, 5.18, 29.6], [-3.61, 6.59, 29.11], [-1.21, 7.05, 27.87], [-3.97, 8.99, 27.84], [-0.57, 4.45, 27.88], [1.39, 3.06, 27.84], [-3.62, 6.58, 26.65], [1.38, 5.19, 26.03], [-5.57, 8.02, 25.41], [-1.58, 5.27, 25.53], [-2.59, 7.91, 24.57], [-1.6, 9.43, 39.09], [-3.19, 4.18, 37.95], [-6.01, 6.17, 37.96], [1.45, 7.27, 37.89], [3.37, 5.91, 37.89], [-1.6, 9.43, 36.7], [-0.6, 2.34, 36.17], [-3.6, 10.84, 35.4], [0.4, 8.01, 35.4], [-4.6, 5.18, 34.66], [2.41, 6.6, 34.12], [0.79, 1.36, 32.9], [-1.98, 3.33, 32.9], [-2.58, 10.12, 32.9], [-0.61, 8.74, 32.9], [2.41, 6.59, 31.66], [-4.6, 5.18, 31.15], [0.41, 8.01, 30.38], [-3.6, 10.85, 30.38], [-0.59, 2.34, 29.58], [-1.6, 9.44, 29.1], [-3.21, 4.19, 27.87], [-6.0, 6.14, 27.83], [1.43, 7.29, 27.82], [3.39, 5.89, 27.81], [-1.56, 9.43, 26.55], [-0.59, 2.33, 26.07], [-3.64, 10.73, 25.31], [0.39, 7.94, 25.31], [-4.48, 5.23, 24.49]], "largest_force_eV_per_A": 0.037}, "notes_on_the_results": {"warnings": ["The interface has rearranged, moving an atom of Al in AlAs by 3.0 Å. The work includes that, and another search could end elsewhere."]}, "run_times": ["structure search with the learned potential PET-MAD and D3 (114 atoms): 191 s on 16 vCPUs (AMD EPYC).", "r²SCAN+rVV10 potentials and edges of a bulk crystal in our DFT code (2 atoms): 4 s on 16 vCPUs (AMD EPYC).", "HSE06 band edges of a bulk crystal in our DFT code (2 atoms): 6 s on 16 vCPUs (AMD EPYC).", "r²SCAN+rVV10 relaxation of a slab in our DFT code, 7 runs (54 to 114 atoms): 16 to 259 s each on 16 vCPUs (AMD EPYC, Intel Xeon).", "r²SCAN+rVV10 single point of a slab in our DFT code, 7 runs (54 to 114 atoms): 54 to 880 s each on 16 vCPUs (AMD EPYC, Intel Xeon)."]}